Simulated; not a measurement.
{"formula": "LaSbO3", "space_group": "P2_1/m", "property": "effective masses", "method": {"name": "r²SCAN+rVV10 without spin–orbit coupling or phonons, as the bare bands' conductivity masses, averaged over each edge's carriers at 300 K", "program": "The DFT code and BoltzTraP2 26.3.1", "known_error": "In our tests against HSE06 with spin–orbit coupling, r²SCAN's mean masses were 8% off for the electrons of 12 semiconductors and 13% off for the holes of nine, which were mostly too light."}, "notes": ["The layers lie in the ab plane.", "A carrier's mass is the harmonic mean over directions.", "The distance to the next band is the least at one k-point, among the states within 0.1 eV of the edge.", "Coordinates of k are in the reciprocal axes of the conventional cell.", "The remaining notes are on the crystal's structure and ground state.", "The gap in r²SCAN+rVV10 is typically 20 to 30% too narrow, by our tests."], "structure": {"cell": {"a": 4.205, "b": 5.453, "c": 6.91, "beta": 100.34}, "sites": [["La", "2e", 0.2029, 0.25, 0.3489], ["Sb", "2e", 0.3625, 0.25, 0.8578], ["O", "2e", 0.8439, 0.25, 0.8217], ["O", "4f", 0.2943, 0.5025, 0.6511]], "relaxed_in": "r²SCAN+rVV10", "starting_structure": "a guess, made by putting other elements into another crystal's structure, and relaxing or resizing it with learned potentials"}, "values": {"electron_mass_mₑ": 1.2, "electron_masses_by_direction_mₑ": {"along b": 0.77, "at 12° from the normal to the bc plane": 1.1, "at 12° from c": 4.7}, "electron_mass_within_layers_mₑ": 0.95, "electron_density_of_states_mass_mₑ": 1.7, "effective_density_of_conduction_states_at_300_K_per_cm3": 5.4e+19, "conduction_bottom_at": "zone-boundary point k = (0.5, 0, −0.5)", "distance_to_the_next_conduction_band_eV": 1.42, "hole_mass_mₑ": 1.0, "hole_masses_by_direction_mₑ": {"along a": 0.59, "along b": 0.82, "normal to the ab plane": 21}, "hole_mass_within_layers_mₑ": 0.69, "hole_density_of_states_mass_mₑ": 1.9, "effective_density_of_valence_states_at_300_K_per_cm3": 6.4e+19, "valence_top_at": "zone-boundary point k = (0.5, 0, 0)", "distance_to_the_next_valence_band_eV": 0.81}, "ground_state": {"method": "r²SCAN+rVV10", "program": "dft", "energy_above_hull_meV_per_atom": 73, "magnetic_order": "none"}, "run_times": {"this_property": ["r²SCAN+rVV10 single point with band energies, 5 runs (10 atoms, 72 k-points): from 7 s (bands at 195 k-points) to 10 s (bands at 320 k-points) on 16 vCPUs (AMD EPYC), summing to 42 s.", "BoltzTraP2, band interpolation and Boltzmann transport (10 atoms, 2 bands, 528 irreducible k-points): 9 s on 4 vCPUs (AMD EPYC).", "Together these used 12 vCPU-minutes."]}}